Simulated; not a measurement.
{"series": "Pairs of Sn on a site of Ge with a defect on a site of Ge in germanium, at the charge 0", "what_changes": "the partner", "about": "These values are gathered from the members' own records, and the series may have further members that aren't given here. A pair of members is compared in the methods that have both. The methods disagree on it if two put it in opposite orders, each by more than any stated margin, and it's otherwise too close to tell if one is within that margin. Signs are counted likewise. A percentage is null where the mean size is within the margin. Agreement between methods doesn't show that they're right.", "quantities": [{"quantity": "the relaxation volume, in Å³", "methods_and_checks": ["Plane-wave PAW DFT, from supercells' stresses, with each method on its own lattice. Against measurements, and as a share of their mean size, HSE06 missed the volumes of 12 dopants in Si, Ge, GaAs and diamond by 20% on average, the pressure shifts of 16 levels in Si, Ge, GaAs and InP by 19%, and the traceless dipoles of 6 defects in Si and diamond by 26%, with every clear sign right. Most of those levels' shifts are largely the band's own. No other host was checked, and so no oxide or nitride."], "members": [{"member": "C on a site of Ge", "HSE06": -17.5, "DD-r²SCAN": -16.1, "r²SCAN": -16.1}, {"member": "N on a site of Ge", "note": "This volume may depend on the supercell."}, {"member": "S on a site of Ge", "note": "This volume may depend on the supercell."}]}]}